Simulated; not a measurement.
{"series": "Adsorption of the monoaminosilanes on bare MgO(100)", "what_changes": "the amino group", "about": "These values are gathered from the members' own records, and the series may have further members that aren't given here. A pair of members is compared in the methods that have both. The methods disagree on it if two put it in opposite orders, each by more than any stated margin, and it's otherwise too close to tell if one is within that margin. Signs are counted likewise. A percentage is null where the mean size is within the margin. Agreement between methods doesn't show that they're right.", "quantities": [{"quantity": "adsorption energy, in eV", "methods_and_checks": ["Plane-wave PAW DFT, with one adsorbate in a periodic slab's cell. A learned potential proposed the poses, r²SCAN+rVV10 relaxed the best, and the other functionals took its lowest structure, which they relaxed again on metals and left as it was elsewhere, so another form may be lower in them. Each value is for the lowest structure found in which the adsorbate stays whole, counted from the clean slab and the free adsorbate, and is negative for binding. A member that reacted in every start, or in effect in its lowest structure, is missing. Reactions weren't searched for and no barrier was calculated, so a member with no remark on a lower product may be only metastable too. Members can also differ in their cell, as each one's coverage shows, and unlike surfaces in their slab's thickness and in how fully they're ended."], "members": [{"member": "SiH3(NMe2)", "note": "0.7 per nm²; Si bonded to the surface's O at 1.72 Å; its class is unchecked against measurements", "r²SCAN+rVV10": -1.23, "rev-vdW-DF2": -0.86, "RPBE-D3": -1.14, "HSE06-D3": -1.54, "ωB97M-V": -1.17}, {"member": "SiH3(NiPr2)", "note": "0.7 per nm²; Si bonded to the surface's O at 1.73 Å; its class is unchecked against measurements", "r²SCAN+rVV10": -1.09, "rev-vdW-DF2": -0.74, "RPBE-D3": -1.16, "HSE06-D3": -1.5, "ωB97M-V": -1.07}, {"member": "SiH3(NSi2H6)", "note": "0.7 per nm²; Si bonded to the surface's O at 1.70 Å; the search also met a lower product of a reaction, at -1.52 eV in r²SCAN+rVV10; its class is unchecked against measurements", "r²SCAN+rVV10": -1.26, "rev-vdW-DF2": -0.86, "RPBE-D3": -1.36, "HSE06-D3": -1.79, "ωB97M-V": -1.23}], "agreement": {"margin": 0.05, "all methods": {"on_each_member's_sign": {"agree": 3, "disagree": 0}, "on_each_pair's_order": {"agree": 1, "disagree": 0, "too_close_to_tell": 2}}, "rev-vdW-DF2 against r²SCAN+rVV10": {"on_each_member's_sign": {"agree": 3, "disagree": 0}, "on_each_pair's_order": {"agree": 2, "disagree": 0, "too_close_to_tell": 1}, "mean_difference": 0.373, "mean_absolute_difference_as_percent_of_the_mean_size": 31.3, "mean_absolute_difference_in_changes_between_members_as_percent_of_their_mean_size": 29.4}, "RPBE-D3 against r²SCAN+rVV10": {"on_each_member's_sign": {"agree": 3, "disagree": 0}, "on_each_pair's_order": {"agree": 1, "disagree": 0, "too_close_to_tell": 2}, "mean_difference": -0.0267, "mean_absolute_difference_as_percent_of_the_mean_size": 7.3, "mean_absolute_difference_in_changes_between_members_as_percent_of_their_mean_size": 111.8}, "HSE06-D3 against r²SCAN+rVV10": {"on_each_member's_sign": {"agree": 3, "disagree": 0}, "on_each_pair's_order": {"agree": 1, "disagree": 0, "too_close_to_tell": 2}, "mean_difference": -0.417, "mean_absolute_difference_as_percent_of_the_mean_size": 34.9, "mean_absolute_difference_in_changes_between_members_as_percent_of_their_mean_size": 129.4}, "ωB97M-V against r²SCAN+rVV10": {"on_each_member's_sign": {"agree": 3, "disagree": 0}, "on_each_pair's_order": {"agree": 2, "disagree": 0, "too_close_to_tell": 1}, "mean_difference": 0.0367, "mean_absolute_difference_as_percent_of_the_mean_size": 3.1, "mean_absolute_difference_in_changes_between_members_as_percent_of_their_mean_size": 23.5}}}]}